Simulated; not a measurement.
{"material": "P-6m2 LiPd(10-11) on Pnma SrV₂O₆(001)", "family": "metals on semiconductors and insulators", "design": {"substrate": "SrV2O6", "film": "LiPd", "fit": 1}, "method": "One abrupt interface between two stoichiometric slabs in vacuum, at 0 K, with the film strained to the substrate. Indices are on the axes of each space group's standard setting. Each crystal was relaxed beforehand in r²SCAN+rVV10 in VASP. The learned potential PET-MAD ranked its faces and endings, and with D3 chose the arrangement, and but for magnetic metals and some other magnets set the film's thinning and inner displacements and each slab's far face, which DFT holds as they are. r²SCAN+rVV10 in our DFT code (PAW, 480 eV, dipole correction) relaxed up to 6 Å on each side of the interface, and the same atoms of each slab alone, for up to three pairs of endings. The values are those of the pair with the highest work of separation less the cost of its two cuts, which is the potential's less what the bare slabs gain in DFT. Band edges are those of the unstrained bulk crystals in HSE06, plus any spin–orbit shift from r²SCAN in VASP, lined up by the atoms' potentials in each slab's middle, and followed to the interface along any field there.", "check_against_measurements": {"summary": "The barriers were compared with published measurements on 249 pairs, whatever face was measured and with a pair's two barriers related by its measured gap, and were 0.45 eV off for electrons and 0.53 for holes (root mean square), with the largest misses on wide gaps. Their differences between two substrates under one metal beat predicting none, though for electrons only narrowly without the gaps of over 5 eV, but those between two metals on one substrate didn't: they were 0.44 eV off against 0.38, though 70% of those measured at 0.2 eV or more had the right sign. The works were compared with those of 62 pairs, mostly from liquid drops on ceramics or glass and then raised by 28% (the median by which the solid metals' calculated surface energies exceed their liquids' measured surface tensions), and were 0.76 J/m² too high on average, most of all on nitrides, SiC and diamond, and their differences were worse than predicting none (1.04 against 0.54 J/m²). The dipole is unchecked. Where two metals' barriers were calculated to differ by 0.65 eV or more, the measured difference was typically a third of that, so a ranking of metals is the calculation's, and may not hold in real contacts. The 25 electron barriers that were calculated at 0.6 eV or less, with 1.5 eV or more for holes, were 0.5 eV too low on average. About a fifth of the library was added after this comparison: most of its magnets, ordered alloys and semimetals, every crystal of over 24 atoms, and those with Pr, Nd or a noble gas. Eleven electron barriers with those metals, seven of them Cr's, were then 0.77 eV off, or 0.43 without Cr on BN, which was 2.2 eV too low. Three more were stopped unfinished.", "properties": {"electron barrier": {"bar": "missed, with an error in a change of substrate of 0.63 eV, against a bar of 0.40 and 1.31 for predicting no change", "least_change_taken_as_resolved": "0.65 eV"}, "hole barrier": {"bar": "missed, with an error in a change of substrate of 0.80 eV, against a bar of 0.40 and 1.71 for predicting no change", "least_change_taken_as_resolved": "0.8 eV"}}, "failed": {"a barrier's change between two metals on one substrate": "an error of 0.44 eV, against a bar of 0.40 and 0.38 for predicting no change", "work of separation": "an error in a change of 1.04 J/m², against a bar of 0.45 and 0.54 for predicting no change"}}, "known_limit": "Against measurements of liquid metals on crystals with a gap, this method's works of separation did worse than predicting no change. They are those of ideal, clean faces, and can be many times the measured ones, above all on diamond, SiC and nitrides.", "warnings": ["Only those faces of SrV₂O₆ that have small cells were tried, so it may have one of lower energy.", "Nothing tests how far the two crystals would react in time, or whether this interface could be grown. Other faces, endings or oxygen contents can give very different values."], "caution": "Some of these results are doubtful; see the notes after them.", "substrate": {"formula": "SrV2O6", "space_group": "Pnma", "lattice_lengths_A": [9.663, 3.646, 12.536], "face": "(001)", "cells_in_the_ending": 1, "outer_planes_before_relaxing": "O, VO₂ at 0.7 Å, SrVO at 1.2 Å, O at 2.4 Å", "on_the_relaxed_bare_face": "each element's outermost atom lies at a depth of 0.0 Å for O, 0.7 Å for V and 1.2 Å for Sr", "hse06_gap_eV": 4.21, "r2scan_rvv10_gap_without_spin_orbit_coupling_eV": 2.97, "spin_orbit_coupling_included": true, "bare_ionisation_energy_eV": 8.21, "bare_electron_affinity_eV": 4.01}, "film": {"formula": "LiPd", "space_group": "P-6m2", "lattice_lengths_A": [2.76, 2.76, 4.127], "face": "(10-11)", "cells_in_the_ending": 1, "outer_planes_before_relaxing": "Li, Pd at 0.3 Å, Li at 2.1 Å, Pd at 2.4 Å", "on_the_relaxed_bare_face": "each element's outermost atom lies at a depth of 0.0 Å for Li and 0.6 Å for Pd", "note": "The lattice lengths are the unstrained crystal's, and the bare levels the strained film's.", "bare_work_function_eV": 3.68}, "fit": "8 cells of LiPd(10-11) on 3 of SrV₂O₆(001), with [10-1-2] along [100], in 105.7 Å² and 258 atoms; the film is strained by +1.3% and −0.9% in the plane and +0.0% along its normal", "values": {"electron_barrier_eV": 0.57, "hole_barrier_eV": 3.64, "work_of_separation_J_per_m2": 1.34, "shortest_distance_across_A": 1.78, "interface_dipole_eV": -0.9}, "standard_errors": {"electron_barrier_eV": 0.2, "hole_barrier_eV": 0.2, "interface_dipole_eV": 0.2}, "definitions": {"electron_barrier_eV": "The substrate's conduction edge less the Fermi level.", "hole_barrier_eV": "The Fermi level less the substrate's valence edge.", "work_of_separation_J_per_m2": "The energy to part the interface into two relaxed slabs, with the film still strained.", "shortest_distance_across_A": "The shortest distance between an atom of the substrate and one of the film.", "interface_dipole_eV": "How far joining raises the film's levels against the substrate's, from where a common vacuum level puts them.", "standard_errors": "Rough allowances for tied endings, a field in a slab, charge in r²SCAN's bands or a semimetal's gap on the k-mesh. They aren't statistical, and leave out the method's own error."}, "search": ["the learned potential PET-MAD, with D3's dispersion, relaxed 32 placings, and has a work of separation of 1.70 J/m² for this one", "SrV₂O₆ ends, before relaxing and in one cell of its face, in O, VO₂ at 0.7 Å, SrVO at 1.2 Å, O at 2.4 Å", "LiPd ends, before relaxing and in one cell of its face, in Li, Pd at 0.3 Å, Li at 2.1 Å, Pd at 2.4 Å"], "other_endings": [], "bonding": "shortest distance across 1.78 Å (Li–O, the film's atom first); contacts within 1.17 times their covalent radii and 0.7 Å of both atoms' shortest: Li–O 12.3 per nm² at 1.78–2.24 Å, Pd–O 1.9 per nm² at 2.33–2.34 Å, Pd–V 1.9 per nm² at 3.06–3.07 Å, Pd–Sr 4.7 per nm² at 3.24–3.71 Å", "structure": {"cell_A": [[0.0, 9.663, 0.0], [-10.937, 0.0, 0.0], [0.0, 0.0, 43.2]], "symbols": "O O V O O Sr V O O O O V Sr O O V O O O O V O O Sr V O O O O V Sr O O V O O O O V O O Sr V O O O O V Sr O O V O O O O V O O Sr V O O O O V Sr O O V O O O O V O O Sr V O O O O V Sr O O V O O O O V O O Sr V O O O O V Sr O O V O O O O V O O Sr V O O O O V Sr O O V O O O O V O O Sr V O O O O V Sr O O V O O O O V O O Sr V O O O O V Sr O O V O O Pd Li Pd Li Pd Li Pd Li Pd Li Pd Li Pd Li Pd Li Pd Li Pd Li Pd Li Pd Li Pd Li Pd Li Pd Li Pd Li Pd Li Pd Li Pd Li Pd Li Pd Li Pd Li Pd Li Pd Li Pd Li Pd Li Pd Li Pd Li Pd Li Pd Li Pd Li Pd Li Pd Li Pd Li Pd Li Pd Li Pd Li Pd Li Pd Li Pd Li Pd Li Pd Li Pd Li Pd Li Pd Li Pd Li Pd Li Pd Li", "substrate_atoms": 162, "positions_from_the_learned_potential_A": [[-6.38, 5.76, 6.62], [-4.56, 7.85, 7.02], [-6.38, 7.25, 7.33], [-6.38, 9.38, 7.35], [-4.55, 1.72, 7.38], [-6.38, 3.5, 7.81], [-4.55, 0.06, 7.77], [-6.38, 6.96, 8.91], [-4.56, 4.53, 9.27], [-4.55, 9.49, 9.4], [-6.38, 2.12, 9.82], [-4.56, 4.86, 10.89], [-6.38, 8.42, 10.92], [-4.56, 6.51, 11.12], [-6.38, 4.52, 11.35], [-6.38, 2.48, 11.39], [-4.56, 2.96, 11.67], [-6.38, 1.0, 12.19], [-4.56, 8.67, 12.75], [-6.38, 6.71, 13.3], [-4.56, 7.19, 13.59], [-4.56, 5.14, 13.59], [-6.38, 3.15, 13.8], [-4.56, 1.27, 13.99], [-6.38, 4.8, 14.05], [-4.56, 7.56, 15.16], [-6.38, 0.26, 15.53], [-6.38, 5.1, 15.68], [-4.56, 2.73, 16.05], [-6.38, 9.63, 17.16], [-4.56, 6.1, 17.22], [-6.38, 7.98, 17.41], [-4.56, 0.31, 17.63], [-4.56, 2.36, 17.63], [-6.38, 1.88, 17.92], [-4.56, 3.83, 18.46], [-6.38, 5.83, 19.02], [-4.56, 7.78, 19.61], [-6.38, 7.28, 19.86], [-6.38, 9.33, 19.97], [-4.55, 1.65, 20.14], [-6.38, 3.56, 20.16], [-4.55, 0.01, 20.39], [-6.38, 6.87, 21.44], [-4.51, 4.63, 21.76], [-4.52, 9.36, 22.03], [-6.38, 2.16, 22.24], [-4.56, 4.8, 23.39], [-6.38, 8.36, 23.33], [-4.62, 6.43, 24.06], [-6.38, 4.52, 23.78], [-6.38, 2.47, 23.82], [-4.6, 2.98, 24.25], [-6.38, 0.93, 24.61], [-2.73, 5.76, 6.62], [-0.91, 7.85, 7.02], [-2.73, 7.25, 7.33], [-2.73, 9.38, 7.35], [-0.91, 1.72, 7.38], [-2.73, 3.5, 7.81], [-0.91, 0.06, 7.77], [-2.73, 6.96, 8.91], [-0.91, 4.53, 9.27], [-0.91, 9.49, 9.4], [-2.73, 2.12, 9.82], [-0.91, 4.86, 10.89], [-2.73, 8.42, 10.92], [-0.91, 6.51, 11.12], [-2.73, 4.52, 11.35], [-2.74, 2.48, 11.39], [-0.91, 2.96, 11.67], [-2.73, 1.0, 12.19], [-0.91, 8.67, 12.75], [-2.73, 6.71, 13.3], [-0.91, 7.19, 13.59], [-0.91, 5.14, 13.59], [-2.73, 3.15, 13.8], [-0.91, 1.27, 13.99], [-2.73, 4.8, 14.05], [-0.91, 7.56, 15.16], [-2.73, 0.26, 15.53], [-2.73, 5.1, 15.68], [-0.91, 2.73, 16.05], [-2.73, 9.63, 17.16], [-0.91, 6.1, 17.22], [-2.73, 7.98, 17.41], [-0.91, 0.31, 17.63], [-0.91, 2.36, 17.63], [-2.73, 1.88, 17.92], [-0.91, 3.83, 18.46], [-2.73, 5.83, 19.02], [-0.91, 7.78, 19.61], [-2.73, 7.28, 19.87], [-2.73, 9.33, 19.95], [-0.91, 1.65, 20.16], [-2.73, 3.55, 20.17], [-0.91, 0.01, 20.41], [-2.73, 6.88, 21.45], [-0.91, 4.61, 21.86], [-0.92, 9.36, 22.05], [-2.74, 2.23, 22.31], [-0.91, 4.77, 23.48], [-2.72, 8.28, 23.43], [-0.9, 6.42, 24.08], [-2.76, 4.52, 23.97], [-2.75, 2.47, 23.89], [-0.91, 2.88, 24.24], [-2.98, 0.92, 24.62], [-10.02, 5.76, 6.62], [-8.2, 7.85, 7.02], [-10.02, 7.25, 7.33], [-10.03, 9.38, 7.35], [-8.2, 1.72, 7.38], [-10.03, 3.5, 7.81], [-8.2, 0.06, 7.77], [-10.02, 6.96, 8.91], [-8.2, 4.53, 9.27], [-8.2, 9.49, 9.4], [-10.02, 2.12, 9.82], [-8.2, 4.86, 10.89], [-10.02, 8.42, 10.92], [-8.2, 6.51, 11.12], [-10.03, 4.52, 11.35], [-10.03, 2.48, 11.39], [-8.2, 2.96, 11.67], [-10.03, 1.0, 12.19], [-8.2, 8.67, 12.75], [-10.03, 6.71, 13.3], [-8.2, 7.19, 13.59], [-8.2, 5.14, 13.59], [-10.03, 3.15, 13.8], [-8.2, 1.27, 13.99], [-10.03, 4.8, 14.05], [-8.2, 7.56, 15.16], [-10.03, 0.26, 15.53], [-10.03, 5.1, 15.68], [-8.2, 2.73, 16.05], [-10.03, 9.63, 17.16], [-8.2, 6.1, 17.22], [-10.03, 7.98, 17.41], [-8.2, 0.31, 17.63], [-8.2, 2.36, 17.63], [-10.03, 1.88, 17.92], [-8.2, 3.83, 18.46], [-10.03, 5.83, 19.02], [-8.2, 7.78, 19.61], [-10.03, 7.28, 19.87], [-10.03, 9.33, 19.95], [-8.21, 1.65, 20.14], [-10.03, 3.55, 20.17], [-8.21, 0.02, 20.39], [-10.02, 6.88, 21.44], [-8.25, 4.62, 21.75], [-8.23, 9.37, 22.03], [-10.02, 2.22, 22.3], [-8.2, 4.79, 23.37], [-10.04, 8.29, 23.42], [-8.15, 6.43, 24.05], [-10.0, 4.51, 23.97], [-10.01, 2.47, 23.89], [-8.16, 2.97, 24.24], [-9.78, 0.92, 24.62], [-9.13, 0.13, 36.58], [-9.13, 7.23, 36.58], [-7.77, 8.51, 34.62], [-7.77, 5.95, 34.36], [-9.14, 7.27, 32.57], [-7.77, 9.49, 32.28], [-7.76, 6.0, 30.53], [-9.09, 8.21, 30.17], [-7.78, 9.65, 28.49], [-7.73, 6.8, 27.97], [-9.12, 8.31, 26.59], [-8.02, 0.93, 25.57], [-0.93, 0.13, 36.58], [-0.93, 7.23, 36.58], [-10.5, 8.51, 34.62], [-10.51, 5.95, 34.36], [-0.93, 7.27, 32.57], [-10.51, 9.49, 32.28], [-10.5, 6.02, 30.57], [-0.93, 8.22, 30.21], [-10.51, 9.62, 28.56], [-10.45, 6.92, 28.17], [-0.93, 8.33, 26.6], [-10.54, 0.83, 26.23], [-10.5, 4.97, 36.58], [-10.5, 2.4, 36.58], [-9.13, 3.67, 34.62], [-9.14, 1.12, 34.36], [-10.5, 2.44, 32.57], [-9.14, 4.66, 32.28], [-9.13, 1.19, 30.55], [-10.48, 3.41, 30.23], [-9.15, 4.76, 28.53], [-9.09, 2.17, 28.16], [-10.54, 3.6, 26.57], [-9.31, 5.84, 25.54], [-3.66, 0.13, 36.58], [-3.66, 7.23, 36.58], [-2.3, 8.51, 34.62], [-2.31, 5.95, 34.36], [-3.67, 7.27, 32.57], [-2.3, 9.49, 32.28], [-2.31, 6.02, 30.57], [-3.71, 8.22, 30.18], [-2.3, 9.63, 28.56], [-2.34, 6.94, 28.19], [-3.67, 8.33, 26.6], [-2.22, 0.84, 26.23], [-2.29, 4.97, 36.58], [-2.3, 2.4, 36.58], [-0.93, 3.67, 34.62], [-0.94, 1.12, 34.36], [-2.3, 2.44, 32.57], [-0.94, 4.66, 32.28], [-0.93, 1.19, 30.57], [-2.33, 3.41, 30.23], [-0.94, 4.81, 28.57], [-0.93, 2.21, 28.26], [-2.28, 3.61, 26.57], [-0.98, 5.96, 25.97], [-6.4, 0.13, 36.58], [-6.4, 7.23, 36.58], [-5.03, 8.51, 34.62], [-5.04, 5.95, 34.36], [-6.4, 7.27, 32.57], [-5.04, 9.49, 32.28], [-5.04, 6.0, 30.53], [-6.41, 8.21, 30.12], [-5.03, 9.66, 28.5], [-5.08, 6.83, 28.01], [-6.39, 8.4, 26.57], [-4.75, 0.94, 25.57], [-5.03, 4.97, 36.58], [-5.03, 2.4, 36.58], [-3.67, 3.67, 34.62], [-3.67, 1.12, 34.36], [-5.04, 2.44, 32.57], [-3.67, 4.66, 32.28], [-3.67, 1.19, 30.56], [-5.06, 3.38, 30.19], [-3.67, 4.78, 28.52], [-3.71, 2.18, 28.16], [-5.02, 3.69, 26.46], [-3.61, 5.88, 25.64], [-7.76, 4.97, 36.58], [-7.77, 2.4, 36.58], [-6.4, 3.67, 34.62], [-6.41, 1.12, 34.36], [-7.77, 2.44, 32.57], [-6.4, 4.66, 32.28], [-6.4, 1.19, 30.53], [-7.75, 3.38, 30.19], [-6.4, 4.7, 28.49], [-6.41, 2.09, 27.96], [-7.8, 3.69, 26.46], [-6.42, 5.91, 25.23]], "relaxed_positions_A": [[-6.38, 5.76, 6.62], [-4.56, 7.85, 7.02], [-6.38, 7.25, 7.33], [-6.38, 9.38, 7.35], [-4.55, 1.72, 7.38], [-6.38, 3.5, 7.81], [-4.55, 0.06, 7.77], [-6.38, 6.96, 8.91], [-4.56, 4.53, 9.27], [-4.55, 9.49, 9.4], [-6.38, 2.12, 9.82], [-4.56, 4.86, 10.89], [-6.38, 8.42, 10.92], [-4.56, 6.51, 11.12], [-6.38, 4.52, 11.35], [-6.38, 2.48, 11.39], [-4.56, 2.96, 11.67], [-6.38, 1.0, 12.19], [-4.56, 8.67, 12.75], [-6.38, 6.71, 13.3], [-4.56, 7.19, 13.59], [-4.56, 5.14, 13.59], [-6.38, 3.15, 13.8], [-4.56, 1.27, 13.99], [-6.38, 4.8, 14.05], [-4.56, 7.56, 15.16], [-6.38, 0.26, 15.53], [-6.38, 5.1, 15.68], [-4.56, 2.73, 16.05], [-6.38, 9.63, 17.16], [-4.56, 6.1, 17.22], [-6.38, 7.98, 17.41], [-4.56, 0.31, 17.63], [-4.56, 2.36, 17.63], [-6.38, 1.88, 17.92], [-4.56, 3.83, 18.46], [-6.38, 5.83, 19.02], [-4.56, 7.77, 19.6], [-6.38, 7.28, 19.87], [-6.38, 9.32, 19.93], [-4.56, 1.66, 20.09], [-6.38, 3.57, 20.23], [-4.55, 0.02, 20.38], [-6.38, 6.88, 21.44], [-4.52, 4.61, 21.73], [-4.53, 9.36, 22.01], [-6.38, 2.13, 22.26], [-4.54, 4.75, 23.37], [-6.38, 8.38, 23.38], [-4.66, 6.42, 24.03], [-6.38, 4.52, 23.77], [-6.38, 2.5, 23.83], [-4.61, 3.0, 24.32], [-6.38, 0.95, 24.65], [-2.73, 5.76, 6.62], [-0.91, 7.85, 7.02], [-2.73, 7.25, 7.33], [-2.73, 9.38, 7.35], [-0.91, 1.72, 7.38], [-2.73, 3.5, 7.81], [-0.91, 0.06, 7.77], [-2.73, 6.96, 8.91], [-0.91, 4.53, 9.27], [-0.91, 9.49, 9.4], [-2.73, 2.12, 9.82], [-0.91, 4.86, 10.89], [-2.73, 8.42, 10.92], [-0.91, 6.51, 11.12], [-2.73, 4.52, 11.35], [-2.74, 2.48, 11.39], [-0.91, 2.96, 11.67], [-2.73, 1.0, 12.19], [-0.91, 8.67, 12.75], [-2.73, 6.71, 13.3], [-0.91, 7.19, 13.59], [-0.91, 5.14, 13.59], [-2.73, 3.15, 13.8], [-0.91, 1.27, 13.99], [-2.73, 4.8, 14.05], [-0.91, 7.56, 15.16], [-2.73, 0.26, 15.53], [-2.73, 5.1, 15.68], [-0.91, 2.73, 16.05], [-2.73, 9.63, 17.16], [-0.91, 6.1, 17.22], [-2.73, 7.98, 17.41], [-0.91, 0.31, 17.63], [-0.91, 2.36, 17.63], [-2.73, 1.88, 17.92], [-0.91, 3.83, 18.46], [-2.73, 5.83, 19.02], [-0.91, 7.77, 19.61], [-2.74, 7.28, 19.88], [-2.73, 9.32, 19.91], [-0.91, 1.65, 20.12], [-2.73, 3.57, 20.22], [-0.91, 0.01, 20.4], [-2.74, 6.89, 21.45], [-0.91, 4.59, 21.8], [-0.92, 9.36, 22.03], [-2.79, 2.18, 22.28], [-0.91, 4.72, 23.43], [-2.72, 8.27, 23.49], [-0.9, 6.43, 23.99], [-2.75, 4.55, 23.95], [-2.75, 2.51, 23.85], [-0.91, 2.83, 24.21], [-2.98, 0.93, 24.62], [-10.02, 5.76, 6.62], [-8.2, 7.85, 7.02], [-10.02, 7.25, 7.33], [-10.03, 9.38, 7.35], [-8.2, 1.72, 7.38], [-10.03, 3.5, 7.81], [-8.2, 0.06, 7.77], [-10.02, 6.96, 8.91], [-8.2, 4.53, 9.27], [-8.2, 9.49, 9.4], [-10.02, 2.12, 9.82], [-8.2, 4.86, 10.89], [-10.02, 8.42, 10.92], [-8.2, 6.51, 11.12], [-10.03, 4.52, 11.35], [-10.03, 2.48, 11.39], [-8.2, 2.96, 11.67], [-10.03, 1.0, 12.19], [-8.2, 8.67, 12.75], [-10.03, 6.71, 13.3], [-8.2, 7.19, 13.59], [-8.2, 5.14, 13.59], [-10.03, 3.15, 13.8], [-8.2, 1.27, 13.99], [-10.03, 4.8, 14.05], [-8.2, 7.56, 15.16], [-10.03, 0.26, 15.53], [-10.03, 5.1, 15.68], [-8.2, 2.73, 16.05], [-10.03, 9.63, 17.16], [-8.2, 6.1, 17.22], [-10.03, 7.98, 17.41], [-8.2, 0.31, 17.63], [-8.2, 2.36, 17.63], [-10.03, 1.88, 17.92], [-8.2, 3.83, 18.46], [-10.03, 5.83, 19.02], [-8.2, 7.77, 19.6], [-10.03, 7.28, 19.88], [-10.03, 9.32, 19.91], [-8.2, 1.66, 20.09], [-10.03, 3.56, 20.21], [-8.21, 0.02, 20.38], [-10.02, 6.89, 21.45], [-8.24, 4.6, 21.72], [-8.23, 9.36, 22.01], [-9.98, 2.17, 22.28], [-8.21, 4.75, 23.36], [-10.04, 8.28, 23.48], [-8.12, 6.42, 24.02], [-10.01, 4.54, 23.95], [-10.01, 2.5, 23.84], [-8.16, 3.0, 24.32], [-9.78, 0.93, 24.62], [-9.13, 0.13, 36.68], [-9.13, 7.23, 36.68], [-7.77, 8.51, 34.71], [-7.77, 5.95, 34.46], [-9.14, 7.27, 32.67], [-7.77, 9.49, 32.38], [-7.76, 6.02, 30.61], [-9.1, 8.22, 30.23], [-7.78, 9.68, 28.58], [-7.72, 6.82, 27.98], [-9.14, 8.37, 26.66], [-8.05, 0.96, 25.52], [-0.93, 0.13, 36.68], [-0.93, 7.23, 36.68], [-10.5, 8.51, 34.71], [-10.51, 5.95, 34.46], [-0.93, 7.27, 32.67], [-10.51, 9.49, 32.38], [-10.5, 6.04, 30.65], [-0.93, 8.23, 30.26], [-10.5, 9.68, 28.63], [-10.46, 6.91, 28.17], [-0.93, 8.4, 26.71], [-10.54, 0.91, 26.22], [-10.5, 4.97, 36.68], [-10.5, 2.4, 36.68], [-9.13, 3.67, 34.71], [-9.14, 1.12, 34.46], [-10.5, 2.44, 32.67], [-9.14, 4.66, 32.38], [-9.13, 1.21, 30.65], [-10.48, 3.41, 30.31], [-9.13, 4.78, 28.63], [-9.09, 2.2, 28.2], [-10.54, 3.69, 26.63], [-9.23, 5.91, 25.54], [-3.66, 0.13, 36.68], [-3.67, 7.23, 36.68], [-2.3, 8.51, 34.71], [-2.31, 5.95, 34.46], [-3.67, 7.27, 32.67], [-2.3, 9.49, 32.38], [-2.31, 6.04, 30.65], [-3.71, 8.23, 30.24], [-2.3, 9.68, 28.64], [-2.35, 6.92, 28.19], [-3.66, 8.38, 26.67], [-2.23, 0.92, 26.23], [-2.29, 4.97, 36.68], [-2.3, 2.4, 36.68], [-0.93, 3.67, 34.71], [-0.94, 1.12, 34.46], [-2.3, 2.44, 32.67], [-0.94, 4.66, 32.38], [-0.93, 1.22, 30.67], [-2.33, 3.41, 30.3], [-0.94, 4.83, 28.66], [-0.93, 2.23, 28.29], [-2.28, 3.69, 26.63], [-0.97, 6.11, 25.84], [-6.4, 0.13, 36.68], [-6.4, 7.23, 36.68], [-5.03, 8.51, 34.71], [-5.04, 5.95, 34.46], [-6.4, 7.27, 32.67], [-5.04, 9.49, 32.38], [-5.05, 6.02, 30.62], [-6.41, 8.22, 30.2], [-5.03, 9.68, 28.58], [-5.09, 6.84, 28.02], [-6.4, 8.47, 26.62], [-4.72, 0.97, 25.51], [-5.03, 4.97, 36.68], [-5.03, 2.4, 36.68], [-3.67, 3.67, 34.71], [-3.67, 1.12, 34.46], [-5.04, 2.44, 32.67], [-3.67, 4.66, 32.38], [-3.67, 1.21, 30.65], [-5.07, 3.37, 30.27], [-3.68, 4.79, 28.63], [-3.71, 2.2, 28.2], [-5.0, 3.72, 26.51], [-3.68, 5.96, 25.63], [-7.76, 4.97, 36.68], [-7.77, 2.4, 36.68], [-6.4, 3.67, 34.71], [-6.41, 1.12, 34.46], [-7.77, 2.44, 32.67], [-6.41, 4.66, 32.38], [-6.4, 1.2, 30.62], [-7.74, 3.37, 30.27], [-6.4, 4.72, 28.58], [-6.4, 2.09, 27.96], [-7.81, 3.72, 26.51], [-6.41, 5.95, 25.12]], "largest_force_eV_per_A": 0.067}, "notes_on_the_results": {"warnings": ["The Fermi level has reached r²SCAN's own conduction band, whose carriers hold it back, so the barriers are less sure. The edges are read just behind the relaxed atoms."]}, "run_times": ["structure search with the learned potential PET-MAD and D3 (258 atoms): 341 s on 16 vCPUs (Intel Xeon).", "r²SCAN+rVV10 potentials and edges of a bulk crystal in our DFT code (36 atoms): 26 s on 16 vCPUs (Intel Xeon).", "HSE06 band edges of a bulk crystal in our DFT code (36 atoms): 17 s on 60 vCPUs (AMD EPYC).", "r²SCAN+rVV10 relaxation of a slab in our DFT code, 3 runs (96 to 258 atoms): 91 to 996 s each on 16 vCPUs (AMD EPYC, Intel Xeon).", "r²SCAN+rVV10 single point of a slab in our DFT code (258 atoms): 684 s on 60 vCPUs (Intel Xeon).", "r²SCAN+rVV10 single point of a slab in our DFT code, 2 runs (96 to 162 atoms): 169 to 247 s each on 16 vCPUs (AMD EPYC, Intel Xeon)."]}